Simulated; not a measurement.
{"formula": "Fr2KCmF6", "space_group": "I4/m", "property": "magnetic ordering temperature, exchange couplings and magnons", "method": {"name": "r²SCAN fit to collinear orders' energies, with a classical Monte Carlo", "program": "The DFT code and UppASD 6.0.2", "known_error": "Our tests had too few crystals with such spins to give its error."}, "notes": ["These values belong to the calculated collinear order, which may well not be the real one, and another order would have others.", "The couplings are from the energies of collinear orders, with the relaxed crystal held. 10 runs were made, in cells of up to 40 atoms. The k-meshes have 12 to 24 points.", "The remaining notes are on the crystal's structure and ground state.", "Nearly all the compounds of Cm and Fr from which the hull is built are copies of like elements' compounds, so a missing competing phase is likelier than usual.", "The gap of a halide in r²SCAN is typically 25 to 35% too narrow, by our tests.", "With spin–orbit coupling a gap in r²SCAN is usually too narrow, so it needn't be nearer the real one than the gap without.", "r²SCAN can choose the wrong magnetic order, or give one to a crystal that really has none."], "caution": "Some of these results are doubtful; see the notes after them.", "structure": {"cell": {"a": 6.806, "c": 9.736}, "sites": [["Fr", "4d", 0, 0.5, 0.25], ["K", "2a", 0, 0, 0], ["Cm", "2b", 0, 0, 0.5], ["F", "4e", 0, 0, 0.2664], ["F", "8h", 0.2318, 0.3013, 0]], "relaxed_in": "r²SCAN", "starting_structure": "a guess, made by putting other elements into another crystal's structure, with its cell estimated from like compounds, by learned potentials and a fit to DFT's volumes"}, "values": {"curie_temperature_K": null}, "ground_state": {"method": "r²SCAN", "program": "dft", "energy_above_hull_meV_per_atom": 0, "magnetic_order": "ferromagnetic", "kind_of_order_is_decided_in_this_method": false}, "notes_on_the_results": {"notes": ["The fit is too poor for any of the figures below to be given as a value. Such a misfit comes from couplings of more than two spins, from orbitals that are filled differently in different orders, or from longer couplings than could be fitted.", "They are fitted to E = −Σ J e·e over pairs of unit vectors, so a positive J favours parallel spins. There are 2 couplings, out to 6.8 Å, which take in those of longer bonds. The fit misses the energies by 0.00 meV per spin, where those energies span 0.01 meV per spin. The spins are Cm 7.0 μB, by the orders' net moments. Spin–orbit coupling is left out, and the functional describes the f moments of Cm badly, so what follows may be far from the truth.", "No coupling reaches 0.01 meV, so its spins are as good as free, and there are no values.", "The remaining notes are on the crystal's structure and ground state.", "The crystal's relaxation began in space group P-1 with 10 atoms in the primitive cell, and ended within 0.03 Å of the higher symmetry of space group I4/m.", "The magnetic order is undecided, since the lowest states are too close to rank with confidence.", "The gap depends on the order: in r²SCAN and on the same k-points, another state, with opposed spins and no net moment, has a gap that is 0.06 eV wider."]}, "run_times": {"this_property": ["r²SCAN single point, 10 runs (spin-polarised): from 17 s (20 atoms, 24 k-points) to 75 s (40 atoms, 12 k-points) on 16 vCPUs (Intel Xeon), summing to 6.6 min."]}}